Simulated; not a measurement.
{"formula": "Y3Mg3CuSn2", "space_group": "P-62m", "property": "plasma frequency and Fermi velocity", "method": {"name": "r²SCAN", "program": "The DFT code and BoltzTraP2 26.3.1", "known_error": "In our tests on 28 metals, its plasma frequencies missed the measured ones by 13% in the median and were mostly too high, most of all in the magnets Fe and FeSn, at 1.7 and 2.6 times the measured."}, "notes": ["BoltzTraP2 interpolated the bands from 1344 irreducible k-points. The sums over the Fermi surface are at 300 K, without spin–orbit coupling. The plasma frequency is Drude's, unscreened. All electrons are taken to have one mean free path λ, which isn't calculated. Correlations that make electrons heavier are left out."], "caution": "Some of these results are doubtful; see the notes after them.", "structure": {"cell": {"a": 7.466, "c": 4.437}, "sites": [["Y", "3f", 0.4041, 0, 0], ["Mg", "3g", 0.7671, 0, 0.5], ["Cu", "1a", 0, 0, 0], ["Sn", "2d", "1/3", "2/3", 0.5]], "relaxed_in": "r²SCAN", "starting_structure": "a guess, made by putting other elements into another crystal's structure, and relaxing or resizing it with learned potentials"}, "values": {"plasma_frequency_eV": 1.45, "rms_fermi_velocity_1e5_m_per_s": 2.58, "resistivity_times_mean_free_path_1e-16_ohm_m2": 65.8, "lowest_plasma_frequency_eV": 1.24, "highest_plasma_frequency_eV": 1.79, "resistivity_times_mean_free_path_along_best_axis_1e-16_ohm_m2": 48.4, "resistivity_times_mean_free_path_along_worst_axis_1e-16_ohm_m2": 80.3}, "ground_state": {"method": "r²SCAN", "program": "dft", "energy_above_hull_meV_per_atom": 0, "magnetic_order": "none"}, "notes_on_the_results": {"notes": ["The plasma frequency is 1.24 eV in the ab plane and 1.79 along c, with a root mean square of 1.45. On their own k-mesh, these sums have 0.29 states per eV and atom at the Fermi level.", "The resistivity times λ is 80.3 × 10⁻¹⁶ Ω m² in the ab plane and 48.4 along c, with a harmonic mean of 65.8.", "In this method it has few carriers, whose number rests on a slight overlap of the bands, so these figures are only rough."]}, "run_times": {"this_property": ["r²SCAN single point with band energies, 2 runs (9 atoms, 243 k-points): 27 s (bands at 48 k-points) and 33 s (bands at 96 k-points) on 4 vCPUs (AMD EPYC).", "r²SCAN single point with band energies, 7 runs (9 atoms, 243 k-points): from 15 s (bands at 220 k-points) to 65 s (bands at 1,344 k-points) on 16 vCPUs (AMD EPYC), summing to 3.5 min.", "BoltzTraP2, band interpolation and Boltzmann transport, 5 runs (9 atoms, 6 bands): from 4 s (48 irreducible k-points) to 23 s (1,344 irreducible k-points) on 4 vCPUs (AMD EPYC), summing to 42 s.", "Together these used 62 vCPU-minutes."]}}